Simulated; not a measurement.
{"material": "Pbcn Mo₂C(101) on Pnma BaH₂(001)", "family": "metals on semiconductors and insulators", "design": {"substrate": "BaH2", "film": "Mo2C", "fit": 1}, "method": "One abrupt interface between two stoichiometric slabs in vacuum, at 0 K, with the film strained to the substrate. Indices are on the axes of each space group's standard setting. Each crystal was relaxed beforehand in r²SCAN+rVV10 in VASP. The learned potential PET-MAD ranked its faces and endings, and with D3 chose the arrangement, and but for magnetic metals and some other magnets set the film's thinning and inner displacements and each slab's far face, which DFT holds as they are. r²SCAN+rVV10 in our DFT code (PAW, 480 eV, dipole correction) relaxed up to 6 Å on each side of the interface, and the same atoms of each slab alone, for up to three pairs of endings. The values are those of the pair with the highest work of separation less the cost of its two cuts, which is the potential's less what the bare slabs gain in DFT. Band edges are those of the unstrained bulk crystals in HSE06, plus any spin–orbit shift from r²SCAN in VASP, lined up by the atoms' potentials in each slab's middle, and followed to the interface along any field there.", "check_against_measurements": {"summary": "The barriers were compared with published measurements on 249 pairs, whatever face was measured and with a pair's two barriers related by its measured gap, and were 0.45 eV off for electrons and 0.53 for holes (root mean square), with the largest misses on wide gaps. Their differences between two substrates under one metal beat predicting none, though for electrons only narrowly without the gaps of over 5 eV, but those between two metals on one substrate didn't: they were 0.44 eV off against 0.38, though 70% of those measured at 0.2 eV or more had the right sign. The works were compared with those of 62 pairs, mostly from liquid drops on ceramics or glass and then raised by 28% (the median by which the solid metals' calculated surface energies exceed their liquids' measured surface tensions), and were 0.76 J/m² too high on average, most of all on nitrides, SiC and diamond, and their differences were worse than predicting none (1.04 against 0.54 J/m²). The dipole is unchecked. Where two metals' barriers were calculated to differ by 0.65 eV or more, the measured difference was typically a third of that, so a ranking of metals is the calculation's, and may not hold in real contacts. The 25 electron barriers that were calculated at 0.6 eV or less, with 1.5 eV or more for holes, were 0.5 eV too low on average. About a fifth of the library was added after this comparison: most of its magnets, ordered alloys and semimetals, every crystal of over 24 atoms, and those with Pr, Nd or a noble gas. Eleven electron barriers with those metals, seven of them Cr's, were then 0.77 eV off, or 0.43 without Cr on BN, which was 2.2 eV too low. Three more were stopped unfinished.", "properties": {"electron barrier": {"bar": "missed, with an error in a change of substrate of 0.63 eV, against a bar of 0.40 and 1.31 for predicting no change", "least_change_taken_as_resolved": "0.65 eV"}, "hole barrier": {"bar": "missed, with an error in a change of substrate of 0.80 eV, against a bar of 0.40 and 1.71 for predicting no change", "least_change_taken_as_resolved": "0.8 eV"}}, "failed": {"a barrier's change between two metals on one substrate": "an error of 0.44 eV, against a bar of 0.40 and 0.38 for predicting no change", "work of separation": "an error in a change of 1.04 J/m², against a bar of 0.45 and 0.54 for predicting no change"}}, "known_limit": "Against measurements of liquid metals on crystals with a gap, this method's works of separation did worse than predicting no change. They are those of ideal, clean faces, and can be many times the measured ones, above all on diamond, SiC and nitrides.", "warnings": ["Nothing tests how far the two crystals would react in time, or whether this interface could be grown. Other faces, endings or oxygen contents can give very different values."], "caution": "Some of these results are doubtful; see the notes after them.", "substrate": {"formula": "BaH2", "space_group": "Pnma", "lattice_lengths_A": [6.746, 4.127, 7.827], "face": "(001)", "cells_in_the_ending": 1, "outer_planes_before_relaxing": "H, Ba at 0.5 Å, H at 0.9 Å, H at 2.0 Å", "on_the_relaxed_bare_face": "each element's outermost atom lies at a depth of 0.0 Å for H and 0.3 Å for Ba", "hse06_gap_eV": 3.88, "r2scan_rvv10_gap_without_spin_orbit_coupling_eV": 3.29, "spin_orbit_coupling_included": true, "bare_ionisation_energy_eV": 4.52, "bare_electron_affinity_eV": 0.64}, "film": {"formula": "Mo2C", "space_group": "Pbcn", "lattice_lengths_A": [4.721, 6.046, 5.207], "face": "(101)", "cells_in_the_ending": 1, "outer_planes_before_relaxing": "Mo₂C₂, Mo₂ at 0.6 Å, Mo₂C₂ at 1.9 Å, Mo₂ at 2.3 Å", "on_the_relaxed_bare_face": "each element's outermost atom lies at a depth of 0.0 Å for C and 0.2 Å for Mo", "note": "The lattice lengths are the unstrained crystal's, and the bare levels the strained film's.", "bare_work_function_eV": 4.32}, "fit": "2 cells of Mo₂C(101) on 3 of BaH₂(001), with [10-1] along [100], in 83.5 Å² and 174 atoms; the film is strained by +2.4% and −4.0% in the plane and +0.6% along its normal", "values": {"electron_barrier_eV": 0.66, "hole_barrier_eV": 3.22, "work_of_separation_J_per_m2": 2.06, "shortest_distance_across_A": 1.82, "interface_dipole_eV": 3.02}, "standard_errors": {}, "definitions": {"electron_barrier_eV": "The substrate's conduction edge less the Fermi level.", "hole_barrier_eV": "The Fermi level less the substrate's valence edge.", "work_of_separation_J_per_m2": "The energy to part the interface into two relaxed slabs, with the film still strained.", "shortest_distance_across_A": "The shortest distance between an atom of the substrate and one of the film.", "interface_dipole_eV": "How far joining raises the film's levels against the substrate's, from where a common vacuum level puts them."}, "search": ["the learned potential PET-MAD, with D3's dispersion, relaxed 48 placings of 3 pairs of endings, and has a work of separation of 2.06 J/m² for this one", "BaH₂ ends, before relaxing and in one cell of its face, in H, Ba at 0.5 Å, H at 0.9 Å, H at 2.0 Å", "Mo₂C ends, before relaxing and in one cell of its face, in Mo₂C₂, Mo₂ at 0.6 Å, Mo₂C₂ at 1.9 Å, Mo₂ at 2.3 Å"], "other_endings": ["in the same DFT with Mo₂C ending in Mo, Mo₂C₂ at 1.3 Å, Mo₂ at 1.7 Å, Mo₂C₂ at 3.1 Å (the cut goes through a plane of Mo₂C₂, and leaves it partly filled, with Mo), which ranks 0.07 J/m² behind: electron barrier 0.78 eV, hole barrier 3.10 eV, dipole +2.60 eV and work of separation 2.13 J/m², with a bare work function of 4.02 eV for Mo₂C and Mo–H nearest across (its joined cell's furthest atom, of H, moved 1.86 Å; less sure, for a rearranged joined cell and the start of a reaction or of mixing)", "in the same DFT with Mo₂C ending in MoC₂, Mo₂ at 0.5 Å, Mo₂C₂ at 1.9 Å, Mo₂ at 2.3 Å (the cut goes through a plane of Mo₂C₂, and leaves it partly filled, with MoC₂), which ranks 0.40 J/m² behind: electron barrier 1.52 eV, hole barrier 2.36 eV, dipole +2.32 eV and work of separation 1.83 J/m², with a bare work function of 4.47 eV for Mo₂C and Mo–H nearest across (its joined cell's furthest atom, of H, moved 2.34 Å; less sure, for a rearranged joined cell)"], "bonding": "shortest distance across 1.82 Å (Mo–H, the film's atom first); contacts within 1.17 times their covalent radii and 0.7 Å of both atoms' shortest: Mo–H 9.6 per nm² at 1.82–1.93 Å, C–Ba 2.4 per nm² at 2.67–2.75 Å, Mo–Ba 6.0 per nm² at 3.12–3.80 Å", "structure": {"cell_A": [[0.0, 6.746, 0.0], [-12.382, 0.0, 0.0], [0.0, 0.0, 44.8]], "symbols": "H Ba H H Ba H H Ba H H Ba H H Ba H H Ba H H Ba H H Ba H H Ba H H Ba H H Ba H H Ba H H Ba H H Ba H H Ba H H Ba H H Ba H H Ba H H Ba H H Ba H H Ba H H Ba H H Ba H H Ba H H Ba H H Ba H H Ba H H Ba H H Ba H H Ba H Mo Mo C C Mo Mo Mo Mo C C Mo Mo Mo Mo C C Mo Mo Mo Mo C C Mo Mo Mo Mo C C Mo Mo Mo Mo C C Mo Mo Mo Mo C C Mo Mo Mo Mo C C Mo Mo Mo Mo C C Mo Mo Mo Mo C C Mo Mo Mo Mo C C Mo Mo Mo Mo C C Mo Mo Mo Mo C C Mo Mo Mo Mo C C Mo Mo", "substrate_atoms": 90, "positions_from_the_learned_potential_A": [[-7.21, 6.55, 7.21], [-5.15, 5.08, 7.44], [-5.16, 2.51, 7.64], [-7.22, 4.31, 8.8], [-7.22, 1.73, 9.09], [-5.16, 6.5, 9.7], [-5.16, 3.17, 10.74], [-7.22, 5.12, 11.26], [-7.22, 0.97, 11.61], [-5.16, 5.76, 12.69], [-5.16, 1.62, 13.03], [-7.22, 3.57, 13.56], [-7.22, 0.2, 14.62], [-5.16, 4.99, 15.16], [-5.16, 2.39, 15.5], [-7.22, 4.36, 16.6], [-7.22, 1.75, 16.94], [-5.16, 6.55, 17.48], [-5.16, 3.17, 18.54], [-7.22, 5.13, 19.07], [-7.22, 0.98, 19.42], [-5.16, 5.74, 20.49], [-5.15, 1.58, 20.79], [-7.19, 3.61, 21.51], [-7.24, 0.0, 22.29], [-5.07, 4.92, 22.94], [-5.15, 2.39, 23.21], [-7.37, 5.6, 25.46], [-7.27, 1.61, 24.52], [-5.43, 6.38, 24.84], [-3.08, 6.55, 7.21], [-1.03, 5.08, 7.44], [-1.03, 2.51, 7.64], [-3.09, 4.31, 8.8], [-3.09, 1.73, 9.09], [-1.04, 6.5, 9.7], [-1.03, 3.17, 10.74], [-3.09, 5.12, 11.26], [-3.1, 0.97, 11.61], [-1.03, 5.76, 12.69], [-1.03, 1.62, 13.03], [-3.1, 3.57, 13.56], [-3.1, 0.2, 14.62], [-1.03, 4.99, 15.16], [-1.03, 2.39, 15.5], [-3.1, 4.36, 16.6], [-3.1, 1.75, 16.94], [-1.03, 6.55, 17.48], [-1.03, 3.17, 18.54], [-3.1, 5.13, 19.07], [-3.1, 0.98, 19.42], [-1.03, 5.74, 20.5], [-1.06, 1.6, 20.81], [-3.09, 3.61, 21.42], [-3.1, 0.12, 22.27], [-1.07, 5.02, 23.01], [-1.14, 2.4, 23.31], [-2.99, 5.66, 24.65], [-3.29, 1.5, 24.74], [-1.14, 5.87, 25.52], [-11.34, 6.55, 7.21], [-9.28, 5.08, 7.44], [-9.28, 2.51, 7.64], [-11.35, 4.31, 8.8], [-11.35, 1.73, 9.09], [-9.29, 6.5, 9.7], [-9.29, 3.17, 10.74], [-11.35, 5.12, 11.26], [-11.35, 0.97, 11.61], [-9.29, 5.76, 12.69], [-9.29, 1.62, 13.03], [-11.35, 3.57, 13.56], [-11.35, 0.2, 14.62], [-9.29, 4.99, 15.16], [-9.29, 2.39, 15.5], [-11.35, 4.36, 16.6], [-11.35, 1.75, 16.94], [-9.29, 6.55, 17.48], [-9.29, 3.17, 18.54], [-11.35, 5.13, 19.07], [-11.35, 0.98, 19.42], [-9.29, 5.75, 20.5], [-9.27, 1.61, 20.75], [-11.38, 3.55, 21.62], [-11.37, 0.07, 22.16], [-9.36, 5.05, 22.99], [-9.2, 2.56, 23.11], [-11.63, 5.9, 24.69], [-11.2, 1.71, 24.33], [-9.24, 6.68, 24.96], [-2.73, 0.68, 37.44], [-5.91, 0.57, 37.41], [-4.32, 1.95, 37.59], [-5.83, 5.36, 37.29], [-5.68, 3.39, 36.89], [-2.84, 3.26, 36.8], [-4.22, 5.42, 35.87], [-1.14, 5.47, 35.8], [-2.72, 0.12, 35.54], [-1.14, 3.47, 35.57], [-1.07, 1.45, 35.3], [-4.29, 1.53, 35.29], [-2.71, 3.61, 34.08], [-5.82, 3.64, 34.07], [-4.23, 5.02, 33.81], [-5.79, 1.62, 33.77], [-5.84, 6.34, 33.5], [-2.71, 6.42, 33.5], [-4.25, 1.75, 32.33], [-1.14, 1.81, 32.34], [-2.73, 3.16, 32.04], [-1.16, 6.54, 32.04], [-1.14, 4.52, 31.74], [-4.25, 4.57, 31.75], [-2.69, 6.63, 30.55], [-5.85, 6.72, 30.56], [-4.23, 1.29, 30.28], [-5.79, 4.7, 30.3], [-5.81, 2.68, 30.02], [-2.7, 2.7, 30.03], [-4.28, 4.85, 28.79], [-1.11, 4.89, 28.83], [-2.7, 6.22, 28.44], [-1.15, 2.85, 28.58], [-1.14, 0.85, 28.23], [-4.21, 0.89, 28.23], [-2.86, 3.09, 27.38], [-5.74, 3.01, 27.25], [-4.36, 4.28, 26.47], [-5.75, 1.09, 26.77], [-5.76, 5.85, 26.54], [-2.7, 5.47, 26.47], [-8.92, 0.68, 37.44], [-12.1, 0.57, 37.41], [-10.51, 1.95, 37.59], [-12.02, 5.36, 37.29], [-11.87, 3.39, 36.89], [-9.03, 3.26, 36.8], [-10.41, 5.42, 35.87], [-7.33, 5.47, 35.8], [-8.91, 0.12, 35.54], [-7.33, 3.47, 35.57], [-7.26, 1.45, 35.3], [-10.48, 1.53, 35.29], [-8.9, 3.61, 34.08], [-12.01, 3.64, 34.07], [-10.42, 5.02, 33.81], [-11.98, 1.62, 33.77], [-12.03, 6.34, 33.5], [-8.9, 6.42, 33.5], [-10.44, 1.75, 32.33], [-7.33, 1.81, 32.34], [-8.92, 3.16, 32.04], [-7.35, 6.54, 32.04], [-7.33, 4.52, 31.74], [-10.44, 4.57, 31.75], [-8.89, 6.65, 30.55], [-12.04, 6.72, 30.56], [-10.42, 1.29, 30.26], [-11.97, 4.71, 30.3], [-12.0, 2.69, 30.02], [-8.9, 2.71, 30.02], [-10.44, 4.82, 28.81], [-7.32, 4.86, 28.82], [-8.9, 6.24, 28.48], [-7.36, 2.84, 28.56], [-7.29, 0.84, 28.24], [-10.42, 0.92, 28.18], [-9.03, 3.04, 27.28], [-11.93, 3.03, 27.24], [-10.44, 4.33, 26.5], [-12.05, 1.06, 26.78], [-11.93, 5.82, 26.51], [-8.95, 5.74, 26.53]], "relaxed_positions_A": [[-7.21, 6.55, 7.21], [-5.15, 5.08, 7.44], [-5.16, 2.51, 7.64], [-7.22, 4.31, 8.8], [-7.22, 1.73, 9.09], [-5.16, 6.5, 9.7], [-5.16, 3.17, 10.74], [-7.22, 5.12, 11.26], [-7.22, 0.97, 11.61], [-5.16, 5.76, 12.69], [-5.16, 1.62, 13.03], [-7.22, 3.57, 13.56], [-7.22, 0.2, 14.62], [-5.16, 4.99, 15.16], [-5.16, 2.39, 15.5], [-7.22, 4.36, 16.6], [-7.22, 1.75, 16.94], [-5.16, 6.55, 17.48], [-5.16, 3.17, 18.54], [-7.22, 5.13, 19.07], [-7.22, 0.98, 19.42], [-5.16, 5.7, 20.5], [-5.15, 1.56, 20.81], [-7.19, 3.54, 21.47], [-7.24, -0.04, 22.25], [-5.07, 4.89, 22.98], [-5.16, 2.36, 23.22], [-7.37, 5.71, 25.52], [-7.27, 1.59, 24.5], [-5.47, 6.4, 24.83], [-3.08, 6.55, 7.21], [-1.03, 5.08, 7.44], [-1.03, 2.51, 7.64], [-3.09, 4.31, 8.8], [-3.09, 1.73, 9.09], [-1.04, 6.5, 9.7], [-1.03, 3.17, 10.74], [-3.09, 5.12, 11.26], [-3.1, 0.97, 11.61], [-1.03, 5.76, 12.69], [-1.03, 1.62, 13.03], [-3.1, 3.57, 13.56], [-3.1, 0.2, 14.62], [-1.03, 4.99, 15.16], [-1.03, 2.39, 15.5], [-3.1, 4.36, 16.6], [-3.1, 1.75, 16.94], [-1.03, 6.55, 17.48], [-1.03, 3.17, 18.54], [-3.1, 5.13, 19.07], [-3.1, 0.98, 19.42], [-1.03, 5.69, 20.52], [-1.06, 1.57, 20.83], [-3.09, 3.54, 21.44], [-3.1, 0.05, 22.25], [-1.08, 4.97, 23.06], [-1.13, 2.33, 23.31], [-3.01, 5.69, 24.67], [-3.27, 1.54, 24.72], [-1.15, 5.94, 25.56], [-11.34, 6.55, 7.21], [-9.28, 5.08, 7.44], [-9.28, 2.51, 7.64], [-11.35, 4.31, 8.8], [-11.35, 1.73, 9.09], [-9.29, 6.5, 9.7], [-9.29, 3.17, 10.74], [-11.35, 5.12, 11.26], [-11.35, 0.97, 11.61], [-9.29, 5.76, 12.69], [-9.29, 1.62, 13.03], [-11.35, 3.57, 13.56], [-11.35, 0.2, 14.62], [-9.29, 4.99, 15.16], [-9.29, 2.39, 15.5], [-11.35, 4.36, 16.6], [-11.35, 1.75, 16.94], [-9.29, 6.55, 17.48], [-9.29, 3.17, 18.54], [-11.35, 5.13, 19.07], [-11.35, 0.98, 19.42], [-9.29, 5.7, 20.5], [-9.27, 1.59, 20.77], [-11.37, 3.51, 21.61], [-11.36, 0.04, 22.16], [-9.36, 5.04, 23.01], [-9.18, 2.55, 23.1], [-11.64, 5.88, 24.7], [-11.18, 1.72, 24.33], [-9.22, 6.7, 24.96], [-2.72, 0.74, 37.44], [-5.9, 0.63, 37.41], [-4.31, 2.01, 37.59], [-5.82, 5.42, 37.29], [-5.67, 3.45, 36.89], [-2.83, 3.32, 36.8], [-4.21, 5.48, 35.87], [-1.13, 5.53, 35.8], [-2.71, 0.18, 35.54], [-1.13, 3.53, 35.57], [-1.06, 1.51, 35.3], [-4.28, 1.59, 35.29], [-2.7, 3.67, 34.08], [-5.81, 3.7, 34.07], [-4.22, 5.08, 33.81], [-5.78, 1.68, 33.77], [-5.83, 6.4, 33.49], [-2.7, 6.48, 33.5], [-4.24, 1.81, 32.33], [-1.13, 1.87, 32.34], [-2.72, 3.22, 32.04], [-1.15, 6.6, 32.04], [-1.13, 4.58, 31.74], [-4.24, 4.63, 31.75], [-2.7, 6.66, 30.56], [-5.86, 6.76, 30.56], [-4.23, 1.33, 30.28], [-5.79, 4.74, 30.29], [-5.81, 2.72, 30.02], [-2.71, 2.76, 30.03], [-4.28, 4.86, 28.77], [-1.08, 4.92, 28.83], [-2.7, 6.23, 28.45], [-1.14, 2.88, 28.59], [-1.12, 0.87, 28.24], [-4.21, 0.9, 28.23], [-2.87, 3.09, 27.4], [-5.75, 3.02, 27.19], [-4.35, 4.28, 26.4], [-5.75, 1.1, 26.73], [-5.74, 5.86, 26.54], [-2.69, 5.48, 26.48], [-8.91, 0.74, 37.44], [-12.09, 0.63, 37.41], [-10.5, 2.01, 37.59], [-12.01, 5.42, 37.29], [-11.86, 3.45, 36.89], [-9.03, 3.32, 36.8], [-10.4, 5.48, 35.87], [-7.32, 5.53, 35.8], [-8.9, 0.18, 35.54], [-7.32, 3.53, 35.57], [-7.25, 1.51, 35.3], [-10.47, 1.59, 35.29], [-8.89, 3.67, 34.08], [-12.0, 3.7, 34.07], [-10.41, 5.08, 33.81], [-11.97, 1.68, 33.77], [-12.02, 6.4, 33.49], [-8.89, 6.48, 33.5], [-10.43, 1.81, 32.33], [-7.32, 1.87, 32.34], [-8.91, 3.22, 32.04], [-7.34, 6.6, 32.04], [-7.33, 4.58, 31.74], [-10.43, 4.63, 31.75], [-8.9, 6.68, 30.55], [-12.04, 6.78, 30.56], [-10.42, 1.34, 30.26], [-11.97, 4.75, 30.3], [-12.0, 2.73, 30.03], [-8.9, 2.78, 29.99], [-10.45, 4.84, 28.79], [-7.3, 4.9, 28.81], [-8.9, 6.25, 28.48], [-7.35, 2.87, 28.54], [-7.26, 0.85, 28.24], [-10.42, 0.93, 28.18], [-9.05, 3.0, 27.29], [-11.96, 3.05, 27.21], [-10.43, 4.33, 26.48], [-12.06, 1.07, 26.77], [-11.93, 5.81, 26.51], [-8.95, 5.75, 26.53]], "largest_force_eV_per_A": 0.044}, "notes_on_the_results": {"warnings": ["The joined cell has rearranged, moving an atom of H in BaH₂ by 1.7 Å, and another search could end elsewhere."]}, "run_times": ["structure search with the learned potential PET-MAD and D3 (174 atoms): 351 s on 16 vCPUs (AMD EPYC).", "r²SCAN+rVV10 potentials and edges of a bulk crystal in our DFT code (12 atoms): 6 s on 16 vCPUs (AMD EPYC).", "HSE06 band edges of a bulk crystal in our DFT code (12 atoms): 14 s on 16 vCPUs (Intel Xeon).", "r²SCAN+rVV10 relaxation of a slab in our DFT code, 8 runs (84 to 174 atoms): 36 to 3,867 s each on 16 vCPUs (AMD EPYC, Intel Xeon).", "r²SCAN+rVV10 single point of a slab in our DFT code, 3 runs (174 atoms): 184 to 383 s each on 60 vCPUs (AMD EPYC, Intel Xeon).", "r²SCAN+rVV10 single point of a slab in our DFT code, 4 runs (84 to 90 atoms): 42 to 220 s each on 16 vCPUs (AMD EPYC, Intel Xeon)."]}